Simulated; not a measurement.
{"material": "P-3m1 Ge₂As₂Te₅(0001) on Pca2₁ HfO₂(100)", "family": "junctions of semiconductors and insulators", "design": {"substrate": "HfO2 Pca2_1", "film": "Ge2As2Te5", "fit": 1}, "method": "One abrupt interface between two stoichiometric slabs in vacuum, at 0 K, with the film strained to the substrate. Indices are on the axes of each space group's standard setting. Each crystal was relaxed beforehand in r²SCAN+rVV10 in VASP. The learned potential PET-MAD ranked its faces and endings, and with D3 chose the arrangement, and but for magnetic metals and some other magnets set the film's thinning and inner displacements and each slab's far face, which DFT holds as they are. r²SCAN+rVV10 in our DFT code (PAW, 480 eV, dipole correction) relaxed up to 6 Å on each side of the interface, and the same atoms of each slab alone, for up to three pairs of endings. The values are those of the pair with the highest work of separation less the cost of its two cuts, which is the potential's less what the bare slabs gain in DFT. Band edges are those of the unstrained bulk crystals in HSE06, plus any spin–orbit shift from r²SCAN in VASP, lined up by the atoms' potentials in each slab's middle, and followed to the interface along any field there.", "check_against_measurements": {"summary": "The valence offsets were compared with published measurements on 103 pairs, whatever face was measured, and the conduction offsets on 40, many of them derived from measured gaps. They were 0.91 and 0.93 eV off (root mean square). Half of the valence offsets were within 0.38 eV, but 19 missed by over 1 eV, and the worst by 3.9 eV. Sorted afterwards, those with a face that is said to be made neutral by a partly filled plane, or with a warning of a field, did no better than predicting no change, and those with a gap of over 6 eV were about 1.2 eV off. The work and the dipole are unchecked. About a fifth of the library was added after this comparison: most of its magnets, ordered alloys and semimetals, every crystal of over 24 atoms, and those with Pr, Nd or a noble gas.", "properties": {"valence offset": {"bar": "missed, with a mean error in a change of 0.92 eV, against a bar of 0.35 and 1.76 for predicting no change", "least_change_taken_as_resolved": "0.95 eV"}, "conduction offset": {"bar": "missed, with a mean error in a change of 0.70 eV, against a bar of 0.35 and 1.42 for predicting no change", "least_change_taken_as_resolved": "0.95 eV"}}}, "warnings": ["Spin–orbit coupling may close or invert Ge₂As₂Te₅'s gap, which these edges don't allow for, so they may be out by a few tenths of an eV.", "Nothing tests how far the two crystals would react in time, or whether this interface could be grown. Other faces, endings or oxygen contents can give very different values."], "caution": "Some of these results are doubtful; see the notes after them.", "substrate": {"formula": "HfO2", "space_group": "Pca2_1", "lattice_lengths_A": [5.223, 5.015, 5.037], "face": "(100)", "cells_in_the_ending": 1, "outer_planes_before_relaxing": "O, O at 0.5 Å, Hf at 1.1 Å, Hf at 1.4 Å (the cut goes through a plane of O₂, and leaves it partly filled, with O)", "on_the_relaxed_bare_face": "each element's outermost atom lies at a depth of 0.0 Å for O and 0.9 Å for Hf", "hse06_gap_eV": 6.04, "r2scan_rvv10_gap_without_spin_orbit_coupling_eV": 4.95, "spin_orbit_coupling_included": true, "bare_ionisation_energy_eV": 8.8, "bare_electron_affinity_eV": 2.76}, "film": {"formula": "Ge2As2Te5", "space_group": "P-3m1", "lattice_lengths_A": [4.111, 4.111, 16.885], "face": "(0001)", "cells_in_the_ending": 1, "outer_planes_before_relaxing": "Te, As at 1.5 Å", "on_the_relaxed_bare_face": "each element's outermost atom lies at a depth of 0.0 Å for Te, 1.5 Å for As and 5.1 Å for Ge", "note": "The lattice lengths are the unstrained crystal's, and the bare levels the strained film's.", "hse06_gap_eV": 0.45, "r2scan_rvv10_gap_without_spin_orbit_coupling_eV": 0.33, "spin_orbit_coupling_included": true, "bare_ionisation_energy_eV": 4.87, "bare_electron_affinity_eV": 4.42}, "fit": "5 cells of Ge₂As₂Te₅(0001) on 3 of HfO₂(100), with [1-100] along [011], in 75.8 Å² and 216 atoms; the film is strained by +3.8% and −0.2% in the plane and −1.1% along its normal", "values": {"valence_offset_eV": 3.47, "conduction_offset_eV": -2.12, "work_of_separation_J_per_m2": 0.38, "shortest_distance_across_A": 3.08, "interface_dipole_eV": -0.46, "alignment": "straddling (type I), with the lower conduction edge in Ge₂As₂Te₅ and the higher valence edge in Ge₂As₂Te₅"}, "standard_errors": {}, "definitions": {"valence_offset_eV": "The film's valence edge less the substrate's.", "conduction_offset_eV": "The film's conduction edge less the substrate's.", "work_of_separation_J_per_m2": "The energy to part the interface into two relaxed slabs, with the film still strained.", "shortest_distance_across_A": "The shortest distance between an atom of the substrate and one of the film.", "interface_dipole_eV": "How far joining raises the film's levels against the substrate's, from where a common vacuum level puts them."}, "search": ["the learned potential PET-MAD, with D3's dispersion, relaxed 32 placings, and has a work of separation of 0.39 J/m² for this one", "HfO₂ ends, before relaxing and in one cell of its face, in O, O at 0.5 Å, Hf at 1.1 Å, Hf at 1.4 Å (the cut goes through a plane of O₂, and leaves it partly filled, with O)", "Ge₂As₂Te₅ ends, before relaxing and in one cell of its face, in Te, As at 1.5 Å"], "other_endings": [], "bonding": "shortest distance across 3.08 Å (Te–O, the film's atom first); contacts within 1.17 times their covalent radii and 0.7 Å of both atoms' shortest: Te–Hf 4.0 per nm² at 3.36–3.64 Å", "structure": {"cell_A": [[5.015, 5.037, 0.0], [-10.029, 5.037, 0.0], [0.0, 0.0, 64.0]], "symbols": "O O Hf Hf O O O O Hf Hf O O O O Hf Hf O O O O Hf Hf O O O O Hf Hf O O O O Hf Hf O O O O Hf Hf O O O O Hf Hf O O O O Hf Hf O O O O Hf Hf O O O O Hf Hf O O O O Hf Hf O O O O Hf Hf O O O O Hf Hf O O O O Hf Hf O O O O Hf Hf O O O O Hf Hf O O O O Hf Hf O O O O Hf Hf O O O O Hf Hf O O O O Hf Hf O O Te As Te Ge Te Ge Te As Te Te As Te Ge Te Ge Te As Te Te As Te Ge Te Ge Te As Te Te As Te Ge Te Ge Te As Te Te As Te Ge Te Ge Te As Te Te As Te Ge Te Ge Te As Te Te As Te Ge Te Ge Te As Te Te As Te Ge Te Ge Te As Te Te As Te Ge Te Ge Te As Te Te As Te Ge Te Ge Te As Te", "substrate_atoms": 126, "positions_from_the_learned_potential_A": [[-5.0, 3.82, 6.69], [-2.55, 6.16, 6.88], [-3.81, 7.57, 7.62], [-1.22, 4.99, 7.81], [-2.29, 8.47, 8.49], [-4.93, 6.32, 8.74], [-4.91, 8.83, 9.28], [-2.28, 5.88, 9.62], [-1.2, 7.55, 10.22], [-3.84, 5.01, 10.54], [-2.84, 8.31, 11.11], [-0.18, 6.3, 11.53], [-5.21, 3.77, 11.84], [-2.87, 5.73, 12.33], [-3.85, 7.56, 12.85], [-1.17, 5.04, 13.19], [-2.15, 8.25, 13.7], [-4.81, 6.3, 14.24], [-4.81, 8.82, 14.4], [-2.15, 5.73, 14.94], [-1.17, 7.56, 15.46], [-3.85, 5.04, 15.8], [-2.87, 8.25, 16.32], [-0.2, 6.3, 16.85], [-5.22, 3.78, 17.01], [-2.87, 5.73, 17.55], [-3.85, 7.56, 18.07], [-1.17, 5.04, 18.41], [-2.15, 8.25, 18.93], [-4.83, 6.29, 19.43], [-4.84, 8.82, 19.73], [-2.18, 5.79, 20.15], [-1.19, 7.54, 20.7], [-3.83, 5.06, 21.03], [-2.76, 8.39, 21.64], [-0.12, 6.33, 21.99], [-5.12, 3.83, 22.49], [-2.71, 5.95, 22.8], [-3.79, 7.53, 23.41], [-1.19, 5.09, 23.68], [-2.46, 8.69, 24.39], [-5.04, 6.38, 24.56], [-5.0, 8.85, 6.69], [-7.57, 6.16, 6.88], [1.2, 2.53, 7.62], [-6.24, 4.99, 7.81], [2.72, 3.43, 8.49], [0.08, 1.29, 8.74], [0.11, 3.79, 9.28], [-7.29, 5.88, 9.62], [-6.21, 7.55, 10.22], [-8.85, 5.01, 10.54], [2.18, 3.27, 11.11], [-5.2, 6.3, 11.53], [-5.21, 8.81, 11.84], [-7.88, 5.73, 12.33], [1.17, 2.52, 12.85], [-6.18, 5.04, 13.19], [2.87, 3.21, 13.7], [0.2, 1.26, 14.24], [0.2, 3.78, 14.4], [-7.16, 5.73, 14.94], [-6.18, 7.56, 15.46], [-8.86, 5.04, 15.8], [2.15, 3.21, 16.32], [-5.22, 6.3, 16.85], [-5.22, 8.82, 17.01], [-7.88, 5.73, 17.55], [1.17, 2.52, 18.07], [-6.18, 5.04, 18.41], [2.87, 3.21, 18.93], [0.19, 1.26, 19.43], [0.18, 3.78, 19.73], [-7.19, 5.78, 20.16], [-6.21, 7.53, 20.7], [-8.85, 5.05, 21.04], [2.25, 3.35, 21.63], [-5.11, 6.35, 21.99], [-5.11, 8.89, 22.53], [-7.73, 5.94, 22.78], [1.25, 2.51, 23.41], [-6.21, 5.06, 23.64], [2.58, 3.66, 24.36], [-0.0, 1.38, 24.58], [0.01, 3.82, 6.69], [2.46, 6.16, 6.88], [-3.81, 2.53, 7.62], [3.79, 4.99, 7.81], [-2.29, 3.43, 8.49], [0.08, 6.32, 8.74], [-4.91, 3.79, 9.28], [2.74, 5.88, 9.62], [-1.2, 2.52, 10.22], [1.18, 5.01, 10.54], [-2.84, 3.27, 11.11], [-0.18, 1.26, 11.53], [-0.19, 3.77, 11.84], [2.15, 5.73, 12.33], [-3.85, 2.52, 12.85], [3.85, 5.04, 13.19], [-2.15, 3.21, 13.7], [0.2, 6.3, 14.24], [-4.81, 3.78, 14.4], [2.87, 5.73, 14.94], [-1.17, 2.52, 15.46], [1.17, 5.04, 15.8], [-2.87, 3.21, 16.32], [-0.2, 1.26, 16.85], [-0.2, 3.78, 17.01], [2.15, 5.73, 17.55], [-3.85, 2.52, 18.07], [3.85, 5.04, 18.41], [-2.15, 3.21, 18.93], [0.19, 6.29, 19.43], [-4.83, 3.78, 19.73], [2.83, 5.78, 20.15], [-1.2, 2.49, 20.7], [1.18, 5.05, 21.03], [-2.76, 3.36, 21.62], [-0.1, 1.31, 21.99], [-0.09, 3.85, 22.55], [2.3, 5.96, 22.75], [-3.78, 2.5, 23.39], [3.83, 5.11, 23.65], [-2.48, 3.65, 24.36], [0.04, 6.4, 24.58], [-0.75, 2.66, 57.31], [-0.25, 0.47, 55.78], [1.64, 2.03, 53.94], [-0.8, 2.87, 52.27], [0.03, 0.37, 50.5], [1.54, 2.2, 48.74], [-0.65, 2.75, 47.06], [-0.12, 0.57, 45.2], [1.68, 2.12, 43.69], [-0.71, 2.74, 40.61], [-0.2, 0.51, 39.11], [1.67, 2.06, 37.24], [-0.8, 2.87, 35.57], [0.03, 0.37, 33.8], [1.54, 2.2, 32.05], [-0.65, 2.77, 30.4], [-0.04, 0.63, 28.52], [1.78, 2.08, 27.03], [-3.76, 5.68, 57.31], [-3.26, 3.49, 55.78], [-1.37, 5.05, 53.94], [-3.81, 5.89, 52.27], [-2.98, 3.39, 50.5], [-1.47, 5.22, 48.74], [-3.66, 5.77, 47.06], [-3.13, 3.59, 45.2], [-1.33, 5.14, 43.69], [-3.72, 5.76, 40.61], [-3.21, 3.53, 39.11], [-1.34, 5.08, 37.24], [-3.81, 5.89, 35.57], [-2.98, 3.39, 33.8], [-1.47, 5.22, 32.05], [-3.63, 5.78, 30.39], [-3.06, 3.7, 28.52], [-1.31, 5.2, 27.03], [0.25, 6.69, 57.31], [0.75, 4.5, 55.78], [2.65, 6.06, 53.94], [0.2, 6.9, 52.27], [1.04, 4.4, 50.5], [2.55, 6.23, 48.74], [0.35, 6.78, 47.06], [0.88, 4.6, 45.2], [2.68, 6.15, 43.69], [0.29, 6.77, 40.61], [0.8, 4.54, 39.11], [2.67, 6.09, 37.24], [0.2, 6.9, 35.57], [1.04, 4.4, 33.8], [2.55, 6.23, 32.05], [0.36, 6.77, 30.38], [0.98, 4.69, 28.49], [2.75, 6.16, 26.98], [3.26, 3.67, 57.31], [-6.27, 6.51, 55.78], [-4.37, 8.07, 53.94], [3.21, 3.88, 52.27], [-5.98, 6.41, 50.5], [-4.48, 8.24, 48.74], [3.36, 3.76, 47.06], [-6.14, 6.62, 45.2], [-4.34, 8.16, 43.69], [3.3, 3.74, 40.61], [-6.22, 6.56, 39.11], [-4.35, 8.1, 37.24], [3.21, 3.88, 35.57], [-5.98, 6.41, 33.8], [-4.48, 8.24, 32.05], [3.35, 3.78, 30.4], [-6.07, 6.72, 28.57], [-4.33, 8.27, 27.07], [-7.77, 4.67, 57.31], [-2.26, 7.52, 55.78], [-5.38, 4.04, 53.94], [-7.82, 4.88, 52.27], [-1.97, 7.42, 50.5], [-5.48, 4.21, 48.74], [-7.67, 4.77, 47.06], [-2.13, 7.62, 45.2], [-5.34, 4.13, 43.69], [-7.73, 4.75, 40.61], [-2.21, 7.56, 39.11], [-5.35, 4.07, 37.24], [-7.82, 4.88, 35.57], [-1.97, 7.42, 33.8], [-5.48, 4.21, 32.05], [-7.66, 4.79, 30.4], [-2.07, 7.77, 28.54], [-5.3, 4.2, 27.03]], "relaxed_positions_A": [[-5.0, 3.82, 6.69], [-2.55, 6.16, 6.88], [-3.81, 7.57, 7.62], [-1.22, 4.99, 7.81], [-2.29, 8.47, 8.49], [-4.93, 6.32, 8.74], [-4.91, 8.83, 9.28], [-2.28, 5.88, 9.62], [-1.2, 7.55, 10.22], [-3.84, 5.01, 10.54], [-2.84, 8.31, 11.11], [-0.18, 6.3, 11.53], [-5.21, 3.77, 11.84], [-2.87, 5.73, 12.33], [-3.85, 7.56, 12.85], [-1.17, 5.04, 13.19], [-2.15, 8.25, 13.7], [-4.81, 6.3, 14.24], [-4.81, 8.82, 14.4], [-2.15, 5.73, 14.94], [-1.17, 7.56, 15.46], [-3.85, 5.04, 15.8], [-2.87, 8.25, 16.32], [-0.2, 6.3, 16.85], [-5.22, 3.78, 17.01], [-2.87, 5.73, 17.55], [-3.85, 7.56, 18.07], [-1.17, 5.04, 18.41], [-2.15, 8.25, 18.93], [-4.82, 6.29, 19.42], [-4.83, 8.82, 19.72], [-2.17, 5.78, 20.15], [-1.18, 7.54, 20.71], [-3.81, 5.05, 21.03], [-2.78, 8.37, 21.61], [-0.12, 6.32, 21.97], [-5.12, 3.82, 22.48], [-2.71, 5.94, 22.78], [-3.8, 7.52, 23.42], [-1.19, 5.07, 23.68], [-2.46, 8.66, 24.35], [-5.03, 6.36, 24.54], [-5.0, 8.85, 6.69], [-7.57, 6.16, 6.88], [1.2, 2.53, 7.62], [-6.24, 4.99, 7.81], [2.72, 3.43, 8.49], [0.08, 1.29, 8.74], [0.11, 3.79, 9.28], [-7.29, 5.88, 9.62], [-6.21, 7.55, 10.22], [-8.85, 5.01, 10.54], [2.18, 3.27, 11.11], [-5.2, 6.3, 11.53], [-5.21, 8.81, 11.84], [-7.88, 5.73, 12.33], [1.17, 2.52, 12.85], [-6.18, 5.04, 13.19], [2.87, 3.21, 13.7], [0.2, 1.26, 14.24], [0.2, 3.78, 14.4], [-7.16, 5.73, 14.94], [-6.18, 7.56, 15.46], [-8.86, 5.04, 15.8], [2.15, 3.21, 16.32], [-5.22, 6.3, 16.85], [-5.22, 8.82, 17.01], [-7.88, 5.73, 17.55], [1.17, 2.52, 18.07], [-6.18, 5.04, 18.41], [2.87, 3.21, 18.93], [0.2, 1.25, 19.42], [0.18, 3.78, 19.72], [-7.18, 5.77, 20.15], [-6.2, 7.53, 20.71], [-8.84, 5.04, 21.04], [2.24, 3.33, 21.6], [-5.12, 6.33, 21.97], [-5.12, 8.87, 22.52], [-7.73, 5.93, 22.76], [1.24, 2.49, 23.41], [-6.21, 5.05, 23.64], [2.58, 3.64, 24.33], [-0.0, 1.37, 24.56], [0.01, 3.82, 6.69], [2.46, 6.16, 6.88], [-3.81, 2.53, 7.62], [3.79, 4.99, 7.81], [-2.29, 3.43, 8.49], [0.08, 6.32, 8.74], [-4.91, 3.79, 9.28], [2.74, 5.88, 9.62], [-1.2, 2.52, 10.22], [1.18, 5.01, 10.54], [-2.84, 3.27, 11.11], [-0.18, 1.26, 11.53], [-0.19, 3.77, 11.84], [2.15, 5.73, 12.33], [-3.85, 2.52, 12.85], [3.85, 5.04, 13.19], [-2.15, 3.21, 13.7], [0.2, 6.3, 14.24], [-4.81, 3.78, 14.4], [2.87, 5.73, 14.94], [-1.17, 2.52, 15.46], [1.17, 5.04, 15.8], [-2.87, 3.21, 16.32], [-0.2, 1.26, 16.85], [-0.2, 3.78, 17.01], [2.15, 5.73, 17.55], [-3.85, 2.52, 18.07], [3.85, 5.04, 18.41], [-2.15, 3.21, 18.93], [0.2, 6.29, 19.42], [-4.83, 3.78, 19.71], [2.84, 5.77, 20.14], [-1.19, 2.49, 20.71], [1.19, 5.05, 21.04], [-2.77, 3.34, 21.59], [-0.11, 1.29, 21.98], [-0.1, 3.83, 22.53], [2.3, 5.95, 22.74], [-3.79, 2.48, 23.4], [3.82, 5.1, 23.65], [-2.47, 3.62, 24.33], [0.04, 6.37, 24.55], [-0.79, 2.62, 57.34], [-0.29, 0.43, 55.81], [1.6, 1.99, 53.97], [-0.84, 2.83, 52.3], [-0.0, 0.33, 50.53], [1.5, 2.16, 48.77], [-0.69, 2.71, 47.09], [-0.16, 0.53, 45.23], [1.64, 2.08, 43.72], [-0.75, 2.7, 40.64], [-0.24, 0.47, 39.14], [1.63, 2.02, 37.27], [-0.84, 2.83, 35.6], [-0.0, 0.33, 33.83], [1.5, 2.16, 32.08], [-0.67, 2.73, 30.41], [-0.08, 0.6, 28.49], [1.76, 2.04, 27.01], [-3.8, 5.64, 57.34], [-3.3, 3.45, 55.81], [-1.4, 5.01, 53.97], [-3.85, 5.86, 52.3], [-3.01, 3.35, 50.53], [-1.51, 5.18, 48.77], [-3.7, 5.74, 47.09], [-3.17, 3.56, 45.23], [-1.37, 5.1, 43.72], [-3.76, 5.72, 40.64], [-3.25, 3.5, 39.14], [-1.38, 5.04, 37.27], [-3.85, 5.86, 35.6], [-3.01, 3.35, 33.83], [-1.51, 5.18, 32.08], [-3.66, 5.74, 30.39], [-3.09, 3.68, 28.53], [-1.33, 5.16, 27.03], [0.22, 6.65, 57.34], [0.71, 4.46, 55.81], [2.61, 6.02, 53.97], [0.16, 6.86, 52.3], [1.0, 4.36, 50.53], [2.51, 6.19, 48.77], [0.32, 6.74, 47.09], [0.84, 4.56, 45.23], [2.65, 6.11, 43.72], [0.25, 6.73, 40.64], [0.76, 4.5, 39.14], [2.63, 6.05, 37.27], [0.16, 6.86, 35.6], [1.0, 4.36, 33.83], [2.51, 6.19, 32.08], [0.34, 6.74, 30.37], [0.92, 4.71, 28.51], [2.73, 6.15, 26.96], [3.22, 3.63, 57.34], [-6.31, 6.47, 55.81], [-4.41, 8.03, 53.97], [3.17, 3.84, 52.3], [-6.02, 6.38, 50.53], [-4.51, 8.21, 48.77], [3.32, 3.72, 47.09], [-6.18, 6.58, 45.23], [-4.37, 8.13, 43.72], [3.26, 3.71, 40.64], [-6.26, 6.52, 39.14], [-4.39, 8.07, 37.27], [3.17, 3.84, 35.6], [-6.02, 6.38, 33.83], [-4.51, 8.21, 32.08], [3.33, 3.74, 30.4], [-6.13, 6.72, 28.57], [-4.37, 8.27, 27.05], [-7.81, 4.64, 57.34], [-2.29, 7.48, 55.81], [-5.42, 4.0, 53.97], [-7.86, 4.85, 52.3], [-2.01, 7.38, 50.53], [-5.52, 4.18, 48.77], [-7.71, 4.73, 47.09], [-2.17, 7.59, 45.23], [-5.38, 4.1, 43.72], [-7.77, 4.71, 40.64], [-2.25, 7.53, 39.14], [-5.39, 4.04, 37.27], [-7.86, 4.85, 35.6], [-2.01, 7.38, 33.83], [-5.52, 4.18, 32.08], [-7.68, 4.76, 30.39], [-2.11, 7.77, 28.52], [-5.3, 4.16, 27.01]], "largest_force_eV_per_A": 0.067}, "notes_on_the_results": {"warnings": ["HfO₂'s bare levels, and so the dipole, are those of its partly filled plane, and may be far from a real surface's. So may the line-up, where the crystals hardly bond."]}, "run_times": ["structure search with the learned potential PET-MAD and D3 (216 atoms): 331 s on 16 vCPUs (Intel Xeon).", "r²SCAN+rVV10 potentials and edges of a bulk crystal in our DFT code, 2 runs (9 to 12 atoms): 10 s each on 16 vCPUs (Intel Xeon).", "HSE06 band edges of a bulk crystal in our DFT code, 2 runs (9 to 12 atoms): 11 to 16 s each on 16 vCPUs (AMD EPYC, Intel Xeon).", "r²SCAN+rVV10 relaxation of a slab in our DFT code, 3 runs (90 to 216 atoms): 211 to 3,401 s each on 16 vCPUs (AMD EPYC).", "r²SCAN+rVV10 single point of a slab in our DFT code, 3 runs (90 to 216 atoms): 68 to 906 s each on 16 vCPUs (AMD EPYC)."]}